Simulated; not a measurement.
{"film": "amorphous In–Ga oxide (In:Ga = 2:1)", "defect": "one added F", "series": "Added F atoms in amorphous In–Ga oxide (In:Ga = 2:1), from site to site", "method": "Plane-wave PAW DFT in our DFT code, at the one k-point (¼, ¼, ¼) and at the film's own fixed lattice. r²SCAN found the structures, with the middle of a smooth cutoff at 330 eV in the searches and then at 540 eV. HSE06, DD-PBE0 and HISS are single points at those structures, at 510 eV. DD-PBE0 has 1/ε∞ = 0.259 of exact exchange, by the film's calculated ε∞, and HISS is a double range-separated hybrid. An even number of electrons was relaxed without spin, and then tested for a lower magnetic state in r²SCAN, but not in the hybrids. \"HSE06, relaxed\" is no single point, but has each structure converged again in HSE06. At each charge DFT relaxed starting structures about the site. Where a first round of those gave a form of the wanted sort, with an even number of electrons, a learned potential proposed more. The lowest form of that sort was taken, which needn't be the lowest in the cell. Where hops were searched, it then settled, step by step, into any lower minimum that it reaches with its charge kept, either over less than 0.2 eV or, if that minimum is no hop away, by a way no higher than its lowest hop. The film wasn't annealed about it. Only the ion F⁻ was searched, between the film's atoms or in the place of an O that it pushes out. The first starts lay within about 3.5 Å of the chosen O, and were followed wherever they relaxed to. A hop moves the defect by over 1.5 Å, or changes which anions are bonded to each other. It keeps its charge all the way, and in r²SCAN has a barrier back of at least 0.15 eV. Ways on which the charge leaves for a band weren't aimed at, and don't count. A move of under 2.5 Å counts only if the ion both loses a metal and gains one. Changing places with an O was hardly searched. A hop may only cross the void that it's in, and leaving that can take several times as much, so the lowest doesn't show how mobile it is. A hop's barrier is r²SCAN's highest saddle over the start, with no zero-point energy or correction for images. Where it has several, those within 0.1 eV of that one were tested too, and some lower ones, as where its prefactor is large. Its rate adds the waiting time over any of them that lengthens the wait by a quarter or more in some method. An untested one may still be the slowest. A rate is along that one way, and counts no time in any minimum but the start. A hop's end may fall further. A single hop may be undone, so these aren't the activation energies of diffusion. Climbing-image nudged elastic bands (NEBs) ran towards the likeliest neighbouring minima. A saddle was sought at each hump, and any that converged was relaxed down both sides, until saddles, or NEBs with no hump, joined the two ends, or a few rounds had run. The lowest hops found are given, with each sort of end in turn. Rates are from harmonic transition-state theory with quantum modes and no thermal expansion, times Skodje and Truhlar's tunnelling factor for a parabolic barrier. A prefactor is one saddle's rate divided by exp(−barrier/kT), so it includes the zero-point energy, which the barrier leaves out. Every method's rate has r²SCAN's prefactor, in which any other mode within 15 cm⁻¹ of zero counts as 15. The modes are the whole cell's, at the lower cutoff. Structures and charges are r²SCAN's. A way that was still unjoined after a few rounds of NEBs was dropped, unless those put it under every joined hop, in which case more were run. In, Ga and Zn count as bonded to O, F or N within 2.65, 2.35 and 2.5 Å, and to Cl within 0.35 more. Two anions are bonded within 2.1 Å, or 2.3 with Cl. A metal's count of O leaves out an added O₂. Its bond to O is broken or made if it passes that length by 0.15 Å on both sides.", "film's_making": "The film is modelled by 8 cubic, periodic and stoichiometric cells of 180 atoms, with no surface and no hydrogen of their own. A learned potential cooled each from a melt, at 10 K/ps from 1,900 to 700 K, at no pressure. r²SCAN relaxed the cells to zero pressure, though a cube keeps a shear stress of about 1 GPa, and aged them: it put a vacancy (neutral, and +2) or a proton at each O, or a hydride beside each metal atom, relaxed, undid that and relaxed again, and kept any form that was over 0.04 eV lower with no O–O or metal–metal bond. A wider search can still find lower ones. A sputtered or ALD film isn't made so, and its structure may differ.", "known_errors": "At 14 sites of seven such defects in two compositions, r²SCAN's search was repeated with about twice the starts and paths. Two, of F and Cl in an O's place, found lower starts and hadn't ended. Of the others' 14 lowest barriers, eight stayed within 0.05 eV, and six fell, by 3 to 23%, so a lower hop is often missed. Converged again in cells four times as large, in r²SCAN at the lower cutoff, 13 barriers moved by 0.06 eV (root mean square; 4% of their mean), and one of them by about 20%. Another, which moves 26 atoms, didn't converge there. At the same structures, 94 r²SCAN barriers, none of them O₂'s, differed in VASP by 0.05 eV (root mean square; 4% of their mean), and the oxide ion's by 9%. Against the RPA at the same structures, 131 barriers of F, Cl, N₂ and the oxide ion differed by 8% in r²SCAN, 4% in HSE06, 5% in DD-PBE0 and 14% in HISS (root mean squares, over their mean of 1.3 eV). These defects' prefactors weren't tested, and nor was the harmonic approximation.", "lab_check": "We know of no measured barrier or rate that is surely this defect's, so these values are unchecked.", "cell": {"atoms": "In48 Ga24 O108", "side_Å": 13.2, "film's_density_g/cm³": 6.44}, "site": "cell 5, site 170, an O that was chosen at random, apart from its cell's others", "charges": [{"charge": "−1", "start": {"it_is": "a fluoride ion", "its_anions": [{"atom": "F", "its_metals_(and_how_many_O_each_has)": "Ga at 1.98 Å (5 O), In at 2.30 Å (5 O)", "Bader_charge_e": -0.81}]}, "search": "21 relaxations at neighbouring places, 33 NEBs and 40 saddles, some of which may be the same", "hops": [{"hop": "F moves to another place", "its_move_Å": 2.18, "its_metals": {"kept": "none", "lost": "InGa", "gained": "InGa"}, "saddles_on_the_way": 1, "film's_change": {"furthest_move": "F by 2.18 Å", "move_over_0.5_Å": "1 F and 2 O", "bonds_broken": "2 In–O", "bonds_made": "3 In–O and 1 Ga–O"}, "saddle": {"its_unstable_mode_moves_most": "F", "its_anions": [{"atom": "F", "its_metals_(and_how_many_O_each_has)": "Ga at 1.93 Å (4 O), In at 2.56 Å (5 O)", "Bader_charge_e": -0.82}], "atoms_within_3.5_Å_of_the_moving_F_xyz": "F 0.00 0.00 0.00; Ga 1.43 -1.28 0.13; Ga -1.38 1.95 -0.07; O -2.03 0.50 1.41; In 1.91 1.46 -0.87; O 1.91 -0.59 -1.62; O 2.35 0.10 1.04; O 0.26 -2.26 1.26; O 0.08 2.35 -1.23; O -2.33 0.79 -1.20; In -1.19 -1.11 2.51; In -1.12 -3.02 -0.19; Ga -1.77 -0.15 -2.73; Ga 1.65 0.88 2.69; O -2.27 -1.79 -1.54; In -3.31 -0.62 0.08", "imaginary_wavenumber_cm⁻¹": 86}, "end": {"it_is": "a fluoride ion", "its_anions": [{"atom": "F", "its_metals_(and_how_many_O_each_has)": "Ga at 1.88 Å (4 O), In at 2.40 Å (5 O)", "Bader_charge_e": -0.8}]}, "end_over_the_start_eV": {"r²SCAN": 0.18, "HSE06": 0.26, "DD-PBE0": 0.27, "HISS": 0.41, "HSE06, relaxed": 0.28}, "barrier_eV": {"r²SCAN": 0.4, "HSE06": 0.47, "DD-PBE0": 0.48, "HISS": 0.63, "HSE06, relaxed": 0.49}, "barrier's_range_across_methods": {"eV": 0.23, "percent_of_their_mean": 45}, "zero-point_change_eV": -0.03, "rates": {"100 °C": {"prefactor_THz": 10.0, "log10_of_the_rate_per_second": {"r²SCAN": 7.6, "HSE06": 6.6, "DD-PBE0": 6.5, "HISS": 4.5, "HSE06, relaxed": 6.4}, "range_in_decades": 3.0}, "250 °C": {"prefactor_THz": 9.3, "log10_of_the_rate_per_second": {"r²SCAN": 9.1, "HSE06": 8.4, "DD-PBE0": 8.3, "HISS": 6.9, "HSE06, relaxed": 8.3}, "range_in_decades": 2.2}, "400 °C": {"prefactor_THz": 8.9, "log10_of_the_rate_per_second": {"r²SCAN": 9.9, "HSE06": 9.4, "DD-PBE0": 9.3, "HISS": 8.2, "HSE06, relaxed": 9.3}, "range_in_decades": 1.7}}}, {"hop": "F moves to another place", "its_move_Å": 3.23, "its_metals": {"kept": "In", "lost": "Ga", "gained": "InGa"}, "saddles_on_the_way": 1, "film's_change": {"furthest_move": "F by 3.23 Å", "move_over_0.5_Å": "1 F, 2 O, 1 In and 1 Ga", "bonds_broken": "3 In–O and 1 Ga–O", "bonds_made": "3 In–O"}, "saddle": {"its_unstable_mode_moves_most": "F", "its_anions": [{"atom": "F", "its_metals_(and_how_many_O_each_has)": "Ga at 2.12 Å (5 O), Ga at 2.19 Å (4 O), In at 2.26 Å (5 O)", "Bader_charge_e": -0.81}], "atoms_within_3.5_Å_of_the_moving_F_xyz": "F 0.00 0.00 0.00; Ga 1.62 0.84 1.08; Ga -1.91 -0.69 -0.82; In 1.19 -1.20 -1.51; O -0.61 -0.47 -2.23; O 0.56 -0.13 2.38; O 2.53 -0.29 -0.15; O -2.43 0.17 0.84; O 0.32 2.43 1.53; In -1.19 1.16 2.38; O 1.44 -2.65 0.53; Ga 0.96 -1.89 2.25; O -0.98 2.84 -1.51", "imaginary_wavenumber_cm⁻¹": 141}, "end": {"it_is": "a fluoride ion", "its_anions": [{"atom": "F", "its_metals_(and_how_many_O_each_has)": "Ga at 1.92 Å (4 O), In at 2.15 Å (4 O), In at 2.60 Å (5 O)", "Bader_charge_e": -0.79}]}, "end_over_the_start_eV": {"r²SCAN": 0.01, "HSE06": 0.08, "DD-PBE0": 0.08, "HISS": 0.13, "HSE06, relaxed": 0.07}, "barrier_eV": {"r²SCAN": 1.16, "HSE06": 1.15, "DD-PBE0": 1.15, "HISS": 1.22, "HSE06, relaxed": 1.15}, "barrier's_range_across_methods": {"eV": 0.08, "percent_of_their_mean": 6}, "zero-point_change_eV": -0.01, "rates": {"100 °C": {"prefactor_THz": 15.0, "log10_of_the_rate_per_second": {"r²SCAN": -2.5, "HSE06": -2.3, "DD-PBE0": -2.4, "HISS": -3.3, "HSE06, relaxed": -2.3}, "range_in_decades": 1.0}, "250 °C": {"prefactor_THz": 16.0, "log10_of_the_rate_per_second": {"r²SCAN": 2.0, "HSE06": 2.1, "DD-PBE0": 2.1, "HISS": 1.4, "HSE06, relaxed": 2.1}, "range_in_decades": 0.7}, "400 °C": {"prefactor_THz": 16.0, "log10_of_the_rate_per_second": {"r²SCAN": 4.5, "HSE06": 4.6, "DD-PBE0": 4.6, "HISS": 4.0, "HSE06, relaxed": 4.6}, "range_in_decades": 0.6}}}], "barriers_of_the_other_hops_that_were_found,_in_r²SCAN_at_the_lower_cutoff_eV": [1.98]}], "note_on_the_runs": "A run of rough relaxations has up to four, with the time of all and the steps of the longest.", "run_times": ["rough r²SCAN relaxations of a search, in our DFT code, 6 runs (181 atoms): 306 to 1,323 s each on 4 vCPUs (AMD EPYC, Intel Xeon).", "rough r²SCAN bands, with their saddles and descents, in our DFT code, 33 runs (181 atoms): 307 to 10,484 s each on 4 vCPUs (AMD EPYC, AMD EPYC 9755, Intel Xeon).", "r²SCAN saddle search and single point, in our DFT code, 2 runs (181 atoms): 335 to 606 s each on 8 vCPUs (AMD EPYC 9755, Intel Xeon).", "single points in HSE06, DD-PBE0, HISS, with the search for lower states, in our DFT code, 4 runs (181 atoms): 40 to 85 s each on one H100.", "HSE06 saddle search and single point, in our DFT code, 2 runs (181 atoms): 30 to 36 s each on one H100.", "r²SCAN relaxation and single point, in our DFT code, 2 runs (181 atoms): 266 to 314 s each on 8 vCPUs (AMD EPYC 9755).", "HSE06 relaxation and single point, in our DFT code, 2 runs (181 atoms): 22 to 25 s each on one H100.", "the whole cell's rough r²SCAN force constants, by finite differences, in our DFT code, 3 runs (181 atoms): 234 to 269 s each on one H100."]}